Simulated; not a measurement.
{"formula": "Y2MgRh4Si3", "space_group": "P-4m2", "property": "Bader charges", "method": {"name": "r²SCAN, with Bader's analysis of the density", "program": "our DFT code", "known_error": "In our tests on over 100 crystals, our DFT code's and VASP's mean charges of an element differed by 0.01 e in the median, and by about 0.3 e at most, in perchlorates, where our DFT code's match a calculation with all the electrons."}, "notes": ["Sites are numbered by element in the order of the structure's list, and are given only where an element's atoms differ by 0.05 e or more.", "A Bader charge is not an oxidation state: in a salt it's usually smaller, and in an alloy it also counts how the atoms share the space.", "Our own script averages the atoms' charges, and gives any maximum of the density on a bond between two like atoms of a non-metal or metalloid to those atoms.", "Electrons between the atoms, as in an electride, count as an atom's unless the density has a maximum there."], "structure": {"cell": {"a": 4.068, "c": 10.214}, "sites": [["Y", "2g", 0, 0.5, 0.2556], ["Mg", "1a", 0, 0, 0], ["Rh", "1c", 0.5, 0.5, 0.5], ["Rh", "1d", 0, 0, 0.5], ["Rh", "2g", 0, 0.5, 0.8558], ["Si", "1b", 0.5, 0.5, 0], ["Si", "2g", 0, 0.5, 0.6246]], "relaxed_in": "r²SCAN", "starting_structure": "a guess, made by putting other elements into a known structure and scaling its cell"}, "values": {"mean_charges_e": {"Y": 1.8, "Mg": 1.55, "Rh": -1.47, "Si": 0.24}, "charges_of_unlike_sites_e": {"Rh1": -1.07, "Rh2": -1.1, "Rh3": -1.85, "Si1": -0.23, "Si2": 0.48}, "mean_basin_volumes_Å3": {"Y": 15.0, "Mg": 5.4, "Rh": 22.3, "Si": 14.8}}, "ground_state": {"method": "r²SCAN", "program": "our DFT code", "energy_above_hull_meV_per_atom": 32, "magnetic_order": "none"}, "run_times": {"this_property": ["Our DFT code, r²SCAN single point with Bader charges (10 atoms, 576 k-points): 42 s on 4 vCPUs (Intel Xeon)."]}}